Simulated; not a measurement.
{"series": "Single impacts of Ar at 75 eV on a monolayer of MoS₂, along the normal", "what_changes": "the aim", "about": "These values are gathered from the members' own records, and the series may have further members that aren't given here. A pair of members is compared in the methods that have both. The methods disagree on it if two put it in opposite orders, each by more than any stated margin, and it's otherwise too close to tell if one is within that margin. Signs are counted likewise. A percentage is null where the mean size is within the margin. Agreement between methods doesn't show that they're right.", "quantities": [{"quantity": "the share of its energy that the projectile takes away, in %", "methods_and_checks": ["Each value is from one trajectory of a neutral atom into a slab at rest, by Born–Oppenheimer dynamics in VASP in the functional that is named. It hasn't been checked against measurements. The periodic cells are small, which can change what leaves and the damage. Such cells were tested against much larger ones with Ar, on a learned potential. Where either cell lost an atom off its top, both lost as many in about 70%. The counts of broken bonds differed by 28% of their mean. Bonds are judged by distance."], "members": [{"member": "a point 0.1 Å from the highest Mo atom", "note": "In r²SCAN: The Ar is reflected, and keeps 11.44 eV (15.3% of its energy). Knocked out through the back: Mo. Once relaxed, atoms of the slab that have moved by over 1 Å: 1 S (it began level with the host's top). The furthest move is 1.65 Å. Bonds between its remaining atoms that are broken: none. New ones: 1 S–S (2.03 Å). Its own record lists a doubt.", "r²SCAN": 15.3}, {"member": "a point 0.1 Å from the highest atom, which is S", "note": "In r²SCAN: The Ar is reflected, and keeps 1.45 eV (1.9% of its energy). Knocked out through the back: S. Once relaxed, atoms of the slab that have moved by over 1 Å: 1 S (it began level with the host's top), of which 1 took a like atom's place. The furthest move is 3.17 Å. Bonds between its remaining atoms that are broken: none. New ones: none. Its own record lists a doubt.", "r²SCAN": 1.9}, {"member": "a point 0.1 Å from the middle of the widest gap between the top atoms", "note": "In r²SCAN: The Ar goes right through the slab, and keeps 49.99 eV (66.7% of its energy). Nothing else leaves within 384 fs. No bond is left broken or new.", "r²SCAN": 66.7}, {"member": "point 1 of an evenly scattered sequence", "note": "In r²SCAN: The Ar goes right through the slab, and keeps 39.95 eV (53.3% of its energy). Nothing else leaves within 701 fs. Once relaxed, atoms of the slab that have moved by over 1 Å: 3 S (the deepest began 3.1 Å beneath the host's top), of which 2 took a like atom's place. The furthest move is 6.61 Å. Bonds between its remaining atoms that are broken: 5 Mo–S. New ones: 2 Mo–S and 1 S–S (1.93 to 2.43 Å). Its own record lists a doubt.", "r²SCAN": 53.3}]}, {"quantity": "the projectile's greatest depth beneath the host's highest atom, in Å", "methods_and_checks": ["Each value is from one trajectory of a neutral atom into a slab at rest, by Born–Oppenheimer dynamics in VASP in the functional that is named. It hasn't been checked against measurements."], "members": [{"member": "a point 0.1 Å from the highest Mo atom", "note": "Its own record lists a doubt.", "r²SCAN": 0.41}, {"member": "a point 0.1 Å from the highest atom, which is S", "note": "Its own record lists a doubt.", "r²SCAN": -0.38}, {"member": "a point 0.1 Å from the middle of the widest gap between the top atoms", "note": "It goes right through the slab."}, {"member": "point 1 of an evenly scattered sequence", "note": "It goes right through the slab. Its own record lists a doubt."}]}, {"quantity": "the greatest kinetic energy of any of the slab's atoms, in eV", "methods_and_checks": ["Each value is from one trajectory of a neutral atom into a slab at rest, by Born–Oppenheimer dynamics in VASP in the functional that is named. It hasn't been checked against measurements."], "members": [{"member": "a point 0.1 Å from the highest Mo atom", "note": "Its own record lists a doubt.", "r²SCAN": 41.29}, {"member": "a point 0.1 Å from the highest atom, which is S", "note": "Its own record lists a doubt.", "r²SCAN": 57.89}, {"member": "a point 0.1 Å from the middle of the widest gap between the top atoms", "r²SCAN": 2.51}, {"member": "point 1 of an evenly scattered sequence", "note": "Its own record lists a doubt.", "r²SCAN": 6.76}]}, {"quantity": "the potential energy at the step with the greatest force on the projectile, in eV", "methods_and_checks": ["Single points in VASP on structures from one r²SCAN trajectory for each member, counted from the slab at rest and the projectile far away. All the methods share those structures, and what an impact leaves is partly chance, so their agreement doesn't make a jump between members a trend. No such energy has been checked against a measurement."], "members": [{"member": "a point 0.1 Å from the highest Mo atom", "note": "Its own record lists a doubt.", "r²SCAN": 54.86, "r²SCAN+rVV10": 54.68, "PBEsol": 52.83, "RPBE": 55.25}, {"member": "a point 0.1 Å from the highest atom, which is S", "note": "Its own record lists a doubt.", "r²SCAN": 34.44, "r²SCAN+rVV10": 34.27, "PBEsol": 33.49, "RPBE": 34.96}, {"member": "a point 0.1 Å from the middle of the widest gap between the top atoms", "r²SCAN": 13.06, "r²SCAN+rVV10": 12.88, "PBEsol": 11.9, "RPBE": 13.35}, {"member": "point 1 of an evenly scattered sequence", "note": "Its own record lists a doubt.", "r²SCAN": 23.46, "r²SCAN+rVV10": 23.24, "PBEsol": 21.74, "RPBE": 23.98}], "agreement": {"margin": 0.2, "all methods": {"on_each_member's_sign": {"agree": 4, "disagree": 0}, "on_each_pair's_order": {"agree": 6, "disagree": 0}}, "r²SCAN+rVV10 against r²SCAN": {"on_each_member's_sign": {"agree": 4, "disagree": 0}, "on_each_pair's_order": {"agree": 6, "disagree": 0}, "mean_difference": -0.187, "mean_absolute_difference_as_percent_of_the_mean_size": 0.6, "mean_absolute_difference_in_changes_between_members_as_percent_of_their_mean_size": 0.1}, "PBEsol against r²SCAN": {"on_each_member's_sign": {"agree": 4, "disagree": 0}, "on_each_pair's_order": {"agree": 6, "disagree": 0}, "mean_difference": -1.46, "mean_absolute_difference_as_percent_of_the_mean_size": 4.7, "mean_absolute_difference_in_changes_between_members_as_percent_of_their_mean_size": 2.8}, "RPBE against r²SCAN": {"on_each_member's_sign": {"agree": 4, "disagree": 0}, "on_each_pair's_order": {"agree": 6, "disagree": 0}, "mean_difference": 0.43, "mean_absolute_difference_as_percent_of_the_mean_size": 1.4, "mean_absolute_difference_in_changes_between_members_as_percent_of_their_mean_size": 0.6}}}, {"quantity": "the lasting energy of the relaxed slab and of all that left it, in eV", "methods_and_checks": ["Single points in VASP on structures from one r²SCAN trajectory for each member, counted from the slab at rest and the projectile far away. All the methods share those structures, and what an impact leaves is partly chance, so their agreement doesn't make a jump between members a trend. No such energy has been checked against a measurement. The periodic cells are small, which can change what leaves and the damage. Such cells were tested against much larger ones with Ar, on a learned potential. Where either cell lost an atom off its top, both lost as many in about 70%. The counts of broken bonds differed by 28% of their mean. Bonds are judged by distance."], "members": [{"member": "a point 0.1 Å from the highest Mo atom", "note": "One k-point couples the damage to its periodic images, so each method's value includes +0.03 eV, by which a shifted 2×2 mesh changes r²SCAN's on the same structures. Its own record lists a doubt.", "r²SCAN": 13.17, "r²SCAN+rVV10": 13.52, "PBEsol": 14.48, "RPBE": 12.71}, {"member": "a point 0.1 Å from the highest atom, which is S", "note": "One k-point couples the damage to its periodic images, so each method's value includes +0.01 eV, by which a shifted 2×2 mesh changes r²SCAN's on the same structures. Its own record lists a doubt.", "r²SCAN": 5.81, "r²SCAN+rVV10": 6.04, "PBEsol": 6.39, "RPBE": 5.08}, {"member": "a point 0.1 Å from the middle of the widest gap between the top atoms", "note": "No bond is left broken or new."}, {"member": "point 1 of an evenly scattered sequence", "note": "One k-point couples the damage to its periodic images, so each method's value includes +0.01 eV, by which a shifted 2×2 mesh changes r²SCAN's on the same structures. Its own record lists a doubt.", "r²SCAN": 3.93, "r²SCAN+rVV10": 4.01, "PBEsol": 4.05, "RPBE": 3.52}], "agreement": {"margin": 0.3, "all methods": {"on_each_member's_sign": {"agree": 3, "disagree": 0}, "on_each_pair's_order": {"agree": 3, "disagree": 0}}, "r²SCAN+rVV10 against r²SCAN": {"on_each_member's_sign": {"agree": 3, "disagree": 0}, "on_each_pair's_order": {"agree": 3, "disagree": 0}, "mean_difference": 0.22, "mean_absolute_difference_as_percent_of_the_mean_size": 2.9, "mean_absolute_difference_in_changes_between_members_as_percent_of_their_mean_size": 2.9}, "PBEsol against r²SCAN": {"on_each_member's_sign": {"agree": 3, "disagree": 0}, "on_each_pair's_order": {"agree": 3, "disagree": 0}, "mean_difference": 0.67, "mean_absolute_difference_as_percent_of_the_mean_size": 8.8, "mean_absolute_difference_in_changes_between_members_as_percent_of_their_mean_size": 12.9}, "RPBE against r²SCAN": {"on_each_member's_sign": {"agree": 3, "disagree": 0}, "on_each_pair's_order": {"agree": 3, "disagree": 0}, "mean_difference": -0.533, "mean_absolute_difference_as_percent_of_the_mean_size": 7.0, "mean_absolute_difference_in_changes_between_members_as_percent_of_their_mean_size": 3.5}}}]}